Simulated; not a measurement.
{"property": "structure and energy of a dislocation's core", "host": "BAs", "host_structure": "zinc-blende", "dislocation": "Frank partial of vacancy type", "burgers_vector": "1/3⟨111⟩, 2.76 Å long", "line": "⟨110⟩", "fault_plane": "{111}", "form": "5/7 ring, with every atom fourfold (rings as seen along the line)", "series": "The Frank partial of vacancy type by host and by form, and the dislocations of BAs.", "cell": "A periodic cell of 308 atoms, 6.8 Å long along the line, has two straight dislocations of opposite sign, joined by a ribbon of intrinsic stacking fault. Each lies 14 Å from the nearest other, and the cell was strained to cancel its mean stress, except along the line. The two cores are chemically unlike, and can carry opposite charges, which shifts each one's electrostatic potential.", "method": "Plane-wave PAW DFT, at 0 K, with no vibrations or spin–orbit coupling. Every run has a cutoff of 330 eV (the middle of its fade, and below the program's default for many elements), with the DFT code's larger frozen core for As, and Gaussian smearing of 0.01 eV. r²SCAN relaxed the structures, at its own lattice. The values in HSE06 and a dielectric-dependent r²SCAN hybrid (10.7% exact exchange, which is 1/ε∞ in r²SCAN) are single points on those. Each supercell's energy follows the DFT code's search for lower electronic states, magnetic ones included. Forces are under 0.005 eV/Å on a 1×1×2 k-mesh that is shifted by a quarter step. The final energies and bands are on Γ-centred meshes, of 1×1×6 in r²SCAN, and 1×1×4 in HSE06 and the dielectric-dependent r²SCAN hybrid.", "search": "Classical potentials, fitted to other crystals of this sort or to this one, relaxed 7346 starts from elasticity, some after heating. DFT relaxed 3 of their low or well-known forms. The learned potential PET-MAD then relaxed 320 random leaps from the lowest, and DFT relaxed 2 of its other forms. Only neutral, stoichiometric cells of this period were tried.", "definition": "Energies are for each Å of one dislocation, as the mean of the two. The excess is over the same atoms in the perfect crystal, and depends on this cell. The core's energy is that less the array's anisotropic elastic energy and the fault's, such that a lone dipole of width d along x has 2 E_core + 2 K ln(d/b) + γd. So it depends on the choice of b as the core's radius. The excess volume is the cell's over the crystal's for the same atoms, at the crystal's length along the line. Forms are compared by the core's energy, with r²SCAN's elastic and fault energies in every method.", "known_errors": "This kind of calculation missed its check against measurements. Only 4 of 11 HSE06 level depths were within a factor of 1.5 (median error 61%), and those of partials in CdTe, ZnSe and GaN, which charge each other in these cells, were 680–850% too deep. r²SCAN matched 9 of 11 imaged forms, no better than guessing, missing AlN's edge and GaN's mixed core. Two spacings in CdTe were 1% and 11% too wide. Energies and bond lengths are unchecked. For the lowest forms of 12 partials and Lomer dislocations, a cell with 1.8 times the atoms changed the core's energy by 0.005 eV/Å (2%) on average, and the array's HSE06 gap by 0.05 eV (5%). Split and metallic cores can change several times as much. In 19 random cases, twice as many leaps from another seed found a lower form twice, by up to 0.015 eV/Å (4%), and once missed the first search's, by 0.07 eV/Å (12%). In 58 tests of r²SCAN, PBEsol and RPBE on small cells, these settings gave forces within 0.5% of those at 600 eV with the default cores.", "doubts": ["Some of these results are doubtful; see the notes after them."], "excess_energy_eV_per_ang": {"r²SCAN": 1.988, "HSE06": 2.044, "dielectric-dependent r²SCAN hybrid": 2.062}, "agreement": "They span 0.074 eV/Å, or 4% of their mean size.", "in_r²SCAN": {"core_energy_eV_per_ang": 1.522, "elastic_energy_eV_per_ang": 0.426, "prefactor_K_eV_per_ang": 0.612, "fault_energy_mJ_per_m2": 59, "excess_volume_ang3_per_ang": 2.4, "crystal": {"lattice_ang": {"a": 4.785}, "stiffness_GPa": {"C11": 289, "C12": 66, "C44": 157}}}, "forms": {"energy_over_r²SCAN's_lowest_form_eV_per_ang": {"a bonding that a classical potential proposed, split or spread over 6 Å": {"r²SCAN": 0.0, "HSE06": 0.0, "dielectric-dependent r²SCAN hybrid": 0.0}, "a bonding that a classical potential proposed": {"r²SCAN": 0.301, "HSE06": 0.313, "dielectric-dependent r²SCAN hybrid": 0.312}, "5/7 ring, with every atom fourfold (rings as seen along the line)": {"r²SCAN": 0.379, "HSE06": 0.398, "dielectric-dependent r²SCAN hybrid": 0.398}}, "agreement": "No method puts another form more than 0.005 eV/Å below r²SCAN's lowest.", "caution": "Some of these results are doubtful; see the notes after them.", "notes_on_the_results": {"caution": ["The forms' two cores ended from 18 to 21 Å apart along x. The elastic term makes up for that only roughly: one 60° core of Si differed by 0.06 eV/Å (18%) between 17 and 21 Å."]}}, "Kohn_Sham_levels": {"about": "In eV above the perfect crystal's valence edge, as the potential at the atoms farthest from the cores places it, and at the mesh's k-points. Each lowest_empty_level includes any fall that r²SCAN finds on a mesh with 3×3 points across the line, which catches valleys away from Γ. They include the shifts from the array's strain and its fault. Where has_gap is false, bands overlap or are partly filled. bands has up to four filled and four empty ones that reach into the gap (in a magnetic cell each is one spin's), each as its lowest and highest level, its filling, and at its end nearest mid-gap its shares within 2.3 bonds of the B core and the As core (where an even spread gives 0.12).", "r²SCAN": {"crystal's_gap": 1.4, "highest_filled_level": 0.25, "lowest_empty_level": 0.32, "has_gap": true}, "HSE06": {"crystal's_gap": 1.84, "highest_filled_level": 0.25, "lowest_empty_level": 0.57, "has_gap": true, "bands": [[0.0, 0.24, 1.0, 0.85, 0.0], [0.13, 0.25, 1.0, 0.85, 0.0], [0.76, 0.94, 0.0, 0.83, 0.01], [0.94, 1.72, 0.0, 0.0, 0.87], [1.6, 2.12, 0.0, 0.01, 0.68], [1.62, 2.12, 0.0, 0.09, 0.21]]}, "dielectric-dependent r²SCAN hybrid": {"crystal's_gap": 1.9, "highest_filled_level": 0.18, "lowest_empty_level": 0.65, "has_gap": true}}, "structure_in_r²SCAN": {"about": "z is along the line, and y normal to {111}. The atoms nearest to a core are given as element, x, y and z in Å from its middle, and Löwdin charge in e (less the cell's mean). Atoms count as bonded within 1.2 times the crystal's bond, and like ones that share no unlike neighbour within 1.22 times their covalent radii's sum and 1.4 bonds (1.5 if both lack a neighbour). A core is named after the element of most of its oddly bonded atoms.", "cell_ang": [[18.74, -17.7, -1.91], [16.75, 17.7, 1.52], [0.0, 0.0, 6.77]], "B core": {"period_ang": 3.38, "in_6.77_ang_of_line": {"rings_of_3_4_5_or_7_atoms": {"5": 4, "7": 6}, "atoms_without_their_four_usual_neighbours": {"B bonded to 2 As and 2 B": 4}}, "shortest_and_longest_bonds_ang": {"B–As": [1.96, 2.3], "B–B": [1.86, 1.89]}, "least_and_greatest_bond_angle_deg": [85, 139], "least_and_greatest_Voronoi_volume_percent_over_the_crystal's": [-16.2, 11.1], "electron's_potential_energy_around_it_over_the_far_atoms'_eV": 0.17, "atoms": ["B -0.05 0.19 2.26 -0.32", "B -0.05 0.19 5.64 -0.32", "B -0.35 0.95 0.58 -0.43", "B -0.35 0.95 3.97 -0.43", "As 1.76 -0.70 6.51 0.54", "As 1.76 -0.70 3.12 0.54", "As -1.31 -1.57 1.96 0.54", "As -1.31 -1.57 5.34 0.54", "As -2.37 0.78 0.30 0.68", "As -2.37 0.78 3.69 0.68", "B -2.37 -1.19 0.26 -0.64", "B -2.37 -1.19 3.65 -0.64", "B 2.72 0.12 4.86 -0.49", "B 2.72 0.12 1.48 -0.49", "As -0.24 2.98 0.27 0.59", "As -0.24 2.98 3.66 0.59", "B 1.74 -2.97 6.75 -0.52", "B 1.74 -2.97 3.37 -0.52", "B -3.24 1.47 1.99 -0.65", "B -3.24 1.47 5.37 -0.65", "As 2.67 2.41 5.11 0.51", "As 2.67 2.41 1.73 0.51", "B -1.14 -3.58 1.85 -0.58", "B -1.14 -3.58 5.23 -0.58", "B 1.77 3.32 3.47 -0.55", "B 1.77 3.32 0.09 -0.55"]}, "As core": {"period_ang": 3.38, "in_6.77_ang_of_line": {"rings_of_3_4_5_or_7_atoms": {"5": 4, "7": 6}, "atoms_without_their_four_usual_neighbours": {"As bonded to 2 As and 2 B": 4}}, "shortest_and_longest_bonds_ang": {"B–As": [1.96, 2.4], "As–As": [2.37, 2.56]}, "least_and_greatest_bond_angle_deg": [83, 139], "least_and_greatest_Voronoi_volume_percent_over_the_crystal's": [-11.3, 17.3], "electron's_potential_energy_around_it_over_the_far_atoms'_eV": -0.07, "atoms": ["As 0.97 0.62 2.91 0.33", "As 0.97 0.62 6.29 0.33", "B -0.82 1.12 1.85 -0.54", "B -0.82 1.12 5.24 -0.54", "As -1.75 0.20 0.13 0.49", "As -1.75 0.20 3.52 0.49", "As 1.76 -0.98 4.74 0.38", "As 1.76 -0.98 1.35 0.38", "B -1.55 -2.19 6.76 -0.50", "B -1.55 -2.19 3.37 -0.50", "As -0.63 -3.09 1.66 0.54", "As -0.63 -3.09 5.04 0.54", "B 2.60 1.87 3.10 -0.64", "B 2.60 1.87 6.48 -0.64", "B 1.42 -2.93 4.96 -0.60", "B 1.42 -2.93 1.58 -0.60", "As -0.68 3.30 1.67 0.53", "As -0.68 3.30 5.06 0.53", "B 3.68 -0.58 4.83 -0.68", "B 3.68 -0.58 1.45 -0.68", "B -3.70 0.85 3.45 -0.58", "B -3.70 0.85 0.07 -0.58", "As 3.62 1.40 1.42 0.67", "As 3.62 1.40 4.80 0.67"]}}, "notes_on_the_results": {"doubts": ["In r²SCAN this cell has little or no gap, so its energy and structure may depend on the few k-points along the line, and a hybrid's gap or moments there can be false.", "The DFT code warned of gap_may_close in HSE06 and the dielectric-dependent r²SCAN hybrid."]}, "run_times": ["r²SCAN relaxations of a clean dipole's atoms and cell, in the DFT code, 3 runs (308 to 312 atoms): 699 to 2,434 s each on 8 vCPUs (AMD EPYC).", "r²SCAN band edges of a clean dipole, in the DFT code, 2 runs (308 atoms): 49 to 74 s each on 16 vCPUs (AMD EPYC).", "r²SCAN band edges of a clean dipole, in the DFT code (308 atoms): 26 s on one H200.", "r²SCAN single point of a clean dipole, with a search for lower electronic states, in the DFT code (308 atoms): 258 s on 16 vCPUs (AMD EPYC).", "HSE06 single point of a clean dipole, with a search for lower electronic states, in the DFT code (308 atoms): 31 s on one H200.", "dielectric-dependent r²SCAN hybrid single point of a clean dipole, with a search for lower electronic states, in the DFT code (308 atoms): 38 s on one H200.", "r²SCAN relaxations of the stacking fault alone, in the DFT code (12 atoms): 36 s on 8 vCPUs (AMD EPYC).", "a search for other forms of the cores, with the learned potential PET-MAD, 2 runs (308 to 312 atoms): 408 to 667 s each on 16 vCPUs (AMD EPYC, Intel Xeon).", "r²SCAN single point of the perfect supercell, with a search for lower electronic states, in the DFT code (336 atoms): 161 s on 16 vCPUs (AMD EPYC).", "HSE06 single point of the perfect supercell, with a search for lower electronic states, in the DFT code (336 atoms): 26 s on one H200.", "dielectric-dependent r²SCAN hybrid single point of the perfect supercell, with a search for lower electronic states, in the DFT code (336 atoms): 33 s on one H100."]}